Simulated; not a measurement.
{"formula": "Sr3Rh2O6", "space_group": "R-3c", "property": "elastic stiffness", "method": {"name": "r²SCAN, from the stresses under strains of about 1% with the atoms relaxed, at 0 K", "program": "dft", "known_error": "In our tests of r²SCAN on semiconductors and insulators without moments, the bulk modulus was typically 6% from the measured one (167 crystals), and the shear modulus 4%, mostly too high (57)."}, "notes": ["The constants are the independent ones, in Voigt's notation, with x along a and y in the plane of a and b.", "The first three moduli are a polycrystal's, as Hill's means of Reuss's and Voigt's bounds, and they give the sound speeds and the Debye temperature. The hydrostatic bulk modulus is a single crystal's, in the limit of zero pressure. The minimum conductivity is Cahill's estimate of what vibrations alone would carry in the same solid fully disordered, at high temperature, and isn't the crystal's.", "An elastically stable crystal can still have unstable vibrations.", "The remaining notes are on the crystal's structure and ground state.", "In our tests on compounds of Rh, Ir, Pd, Pt or Au with oxygen or a halogen, the gap in r²SCAN was typically 30 to 50% narrower than HSE06's, which may itself be too wide."], "structure": {"cell": {"a": 9.473, "c": 11.416}, "sites": [["Sr", "18e", 0.3671, 0, 0.25], ["Rh", "6a", 0, 0, 0.25], ["Rh", "6b", 0, 0, 0], ["O", "36f", 0.0282, 0.1733, 0.3832]], "relaxed_in": "r²SCAN", "starting_structure": "a guess, made by putting other elements into another crystal's structure, and relaxing or resizing it with learned potentials"}, "values": {"bulk_modulus_GPa": 126, "shear_modulus_GPa": 62.7, "young_modulus_GPa": 161, "poisson_ratio": 0.29, "elastically_stable": true, "elastic_constants_GPa": {"C11": 209, "C12": 79.0, "C13": 74.5, "C33": 269, "C44": 53.8, "C14": 13.5}, "density_g_per_cm3": 6.34, "hydrostatic_bulk_modulus_GPa": 126, "bulk_modulus_bounds_GPa": [126, 127], "shear_modulus_bounds_GPa": [60.2, 65.2], "universal_anisotropy_index": 0.42, "bulk_over_shear_modulus": 2.02, "young_moduli_along_x_y_z_GPa": [165, 165, 230], "linear_compressibilities_along_x_y_z_per_TPa": [2.92, 2.92, 2.1], "longitudinal_sound_speed_km_per_s": 5.76, "transverse_sound_speed_km_per_s": 3.14, "mean_sound_speed_km_per_s": 3.51, "debye_temperature_K": 439, "minimum_lattice_thermal_conductivity_W_per_m_K": 1.2}, "ground_state": {"method": "r²SCAN", "program": "dft", "energy_above_hull_meV_per_atom": 16, "magnetic_order": "none"}, "run_times": {"this_property": ["r²SCAN relaxation in a fixed cell for the elastic constants, 5 runs (22 atoms, 54 k-points): from 6 s (1 step) to 19 s (4 steps) on 16 vCPUs (AMD EPYC), summing to 68 s."]}}